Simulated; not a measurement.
{"material": "Pm-3m SrZrO₃(100) on Fm-3m PbTe(100)", "family": "junctions of semiconductors and insulators", "design": {"substrate": "PbTe", "film": "SrZrO3 Pm-3m", "fit": 1}, "method": "One abrupt interface between two stoichiometric slabs in vacuum, at 0 K, with the film strained to the substrate. Indices are on the axes of each space group's standard setting. Each crystal was relaxed beforehand in r²SCAN+rVV10 in VASP. The learned potential PET-MAD ranked its faces and endings, and with D3 chose the arrangement, and but for magnetic metals and some other magnets set the film's thinning and inner displacements and each slab's far face, which DFT holds as they are. r²SCAN+rVV10 in our DFT code (PAW, 480 eV, dipole correction) relaxed up to 6 Å on each side of the interface, and the same atoms of each slab alone, for up to three pairs of endings. The values are those of the pair with the highest work of separation less the cost of its two cuts, which is the potential's less what the bare slabs gain in DFT. Band edges are those of the unstrained bulk crystals in HSE06, plus any spin–orbit shift, lined up by the atoms' potentials in each slab's middle, and followed to the interface along any field there. The spin–orbit shifts of PbTe are HSE06's own, on that build. They're how far the whole zone's edges move, against the mean potential, when the coupling is turned on. The spin–orbit shifts of SrZrO₃ are from r²SCAN in VASP.", "check_against_measurements": {"summary": "The valence offsets were compared with published measurements on 103 pairs, whatever face was measured, and the conduction offsets on 40, many of them derived from measured gaps. They were 0.91 and 0.93 eV off (root mean square). Half of the valence offsets were within 0.38 eV, but 19 missed by over 1 eV, and the worst by 3.9 eV. Sorted afterwards, those with a face that is said to be made neutral by a partly filled plane, or with a warning of a field, did no better than predicting no change, and those with a gap of over 6 eV were about 1.2 eV off. The work and the dipole are unchecked. About a fifth of the library was added after this comparison: most of its magnets, ordered alloys and semimetals, every crystal of over 24 atoms, and those with Pr, Nd or a noble gas.", "properties": {"valence offset": {"bar": "missed, with a mean error in a change of 0.92 eV, against a bar of 0.35 and 1.76 for predicting no change", "least_change_taken_as_resolved": "0.95 eV"}, "conduction offset": {"bar": "missed, with a mean error in a change of 0.70 eV, against a bar of 0.35 and 1.42 for predicting no change", "least_change_taken_as_resolved": "0.95 eV"}}}, "known_limit": "Our DFT code often warns that a k-mesh, which is shifted off Γ, lacks the crystal's symmetry. For 107 bulk crystals with that warning, the HSE06 gaps were within 0.1 eV of VASP's. Its effect on the slabs is untested.", "warnings": ["Nothing tests how far the two crystals would react in time, or whether this interface could be grown. Other faces, endings or oxygen contents can give very different values."], "caution": "Some of these results are doubtful; see the notes after them.", "substrate": {"formula": "PbTe", "space_group": "Fm-3m", "lattice_lengths_A": [6.508, 6.508, 6.508], "face": "(100)", "cells_in_the_ending": 1, "outer_planes_before_relaxing": "PbTe, PbTe at 3.3 Å", "on_the_relaxed_bare_face": "each element's outermost atom lies at a depth of 0.0 Å for Te and 0.2 Å for Pb", "hse06_gap_eV": 0.2, "r2scan_rvv10_gap_without_spin_orbit_coupling_eV": 1.03, "spin_orbit_coupling_included": true, "bare_ionisation_energy_eV": 4.72, "bare_electron_affinity_eV": 4.52}, "film": {"formula": "SrZrO3", "space_group": "Pm-3m", "lattice_lengths_A": [4.14, 4.14, 4.14], "face": "(100)", "cells_in_the_ending": 1, "outer_planes_before_relaxing": "ZrO₂, SrO at 2.1 Å", "on_the_relaxed_bare_face": "each element's outermost atom lies at a depth of 0.0 Å for O, 0.5 Å for Zr and 2.4 Å for Sr", "note": "The lattice lengths are the unstrained crystal's, and the bare levels the strained film's.", "hse06_gap_eV": 4.85, "r2scan_rvv10_gap_without_spin_orbit_coupling_eV": 3.9, "spin_orbit_coupling_included": true, "bare_ionisation_energy_eV": 6.15, "bare_electron_affinity_eV": 1.3}, "fit": "5 cells of SrZrO₃(100) on 4 of PbTe(100), with [02-1] along [011], in 84.7 Å² and 181 atoms; the film is strained by −0.6% and −0.6% in the plane and +0.5% along its normal", "values": {"valence_offset_eV": -2.16, "conduction_offset_eV": 2.49, "work_of_separation_J_per_m2": 0.67, "shortest_distance_across_A": 2.36, "interface_dipole_eV": -0.72, "alignment": "straddling (type I), with the lower conduction edge in PbTe and the higher valence edge in PbTe"}, "standard_errors": {"work_of_separation_J_per_m2": 0.03, "valence_offset_eV": 0.06, "conduction_offset_eV": 0.06, "interface_dipole_eV": 0.54, "shortest_distance_across_A": 0.02}, "definitions": {"valence_offset_eV": "The film's valence edge less the substrate's.", "conduction_offset_eV": "The film's conduction edge less the substrate's.", "work_of_separation_J_per_m2": "The energy to part the interface into two relaxed slabs, with the film still strained.", "shortest_distance_across_A": "The shortest distance between an atom of the substrate and one of the film.", "interface_dipole_eV": "How far joining raises the film's levels against the substrate's, from where a common vacuum level puts them.", "standard_errors": "Rough allowances for tied endings, a field in a slab, charge in r²SCAN's bands or a semimetal's gap on the k-mesh. They aren't statistical, and leave out the method's own error."}, "search": ["the learned potential PET-MAD, with D3's dispersion, relaxed 32 placings of 2 pairs of endings, and has a work of separation of 0.69 J/m² for this one", "PbTe ends, before relaxing and in one cell of its face, in PbTe, PbTe at 3.3 Å", "SrZrO₃ ends, before relaxing and in one cell of its face, in ZrO₂, SrO at 2.1 Å"], "other_endings": ["in the same DFT with SrZrO₃ ending in SrO, ZrO₂ at 2.1 Å, which ranks 0.03 J/m² behind: valence offset −2.29 eV, conduction offset +2.36 eV, dipole −1.80 eV and work of separation 0.60 J/m², with a bare ionisation energy of 5.21 eV for SrZrO₃ and O–Pb nearest across (its joined cell's furthest atom, of Pb, moved 0.73 Å)", "another pair of endings ties with the first, in this ranking or in the potential's alone, so its values could have come first"], "bonding": "shortest distance across 2.36 Å (O–Pb, the film's atom first); contacts within 1.17 times their covalent radii and 0.7 Å of both atoms' shortest: O–Pb 2.4 per nm² at 2.36 Å, Zr–Te 4.7 per nm² at 3.34–3.43 Å, Zr–Pb 1.2 per nm² at 3.37 Å", "structure": {"cell_A": [[9.203, 0.0, 0.0], [0.0, 9.203, 0.0], [0.0, 0.0, 56.0]], "symbols": "Pb Te Pb Te Pb Te Pb Te Pb Te Pb Te Pb Te Pb Te Pb Te Pb Te Pb Te Pb Te Pb Te Pb Te Pb Te Pb Te Pb Te Pb Te Pb Te Pb Te Pb Te Pb Te Pb Te Pb Te Pb Te Pb Te Pb Te Pb Te Sr O Zr O O Sr O Zr O O Sr O Zr O O Sr O Zr O O Sr O Zr O O Sr O Zr O O Sr O Zr O O Sr O Zr O O Sr O Zr O O Sr O Zr O O Sr O Zr O O Sr O Zr O O Sr O Zr O O Sr O Zr O O Sr O Zr O O Sr O Zr O O Sr O Zr O O Sr O Zr O O Sr O Zr O O Sr O Zr O O Sr O Zr O O Sr O Zr O O Sr O Zr O O Sr O Zr O O Sr O Zr O O", "substrate_atoms": 56, "positions_from_the_learned_potential_A": [[9.2, 0.01, 7.58], [2.3, 2.3, 7.43], [2.3, 2.3, 10.55], [9.2, 9.2, 10.65], [0.0, 0.0, 13.94], [2.3, 2.3, 13.94], [2.3, 2.3, 17.2], [0.0, 0.0, 17.2], [0.0, 0.0, 20.45], [2.3, 2.3, 20.45], [2.29, 2.23, 23.76], [9.2, 9.18, 23.63], [9.12, 9.15, 27.01], [2.27, 2.21, 26.96], [9.2, 4.61, 7.58], [2.3, 6.9, 7.43], [2.3, 6.9, 10.55], [9.2, 4.6, 10.65], [0.0, 4.6, 13.94], [2.3, 6.9, 13.94], [2.3, 6.9, 17.2], [0.0, 4.6, 17.2], [0.0, 4.6, 20.45], [2.3, 6.9, 20.45], [2.34, 6.9, 23.74], [0.01, 4.58, 23.82], [0.15, 4.56, 26.78], [2.34, 6.88, 26.95], [4.6, 0.01, 7.58], [6.9, 2.3, 7.43], [6.91, 2.3, 10.55], [4.6, 9.2, 10.65], [4.6, 0.0, 13.94], [6.9, 2.3, 13.94], [6.9, 2.3, 17.2], [4.6, 0.0, 17.2], [4.6, 0.0, 20.45], [6.9, 2.3, 20.45], [6.87, 2.3, 23.79], [4.61, 9.18, 23.8], [4.66, 9.18, 26.88], [6.86, 2.3, 26.99], [4.6, 4.61, 7.58], [6.9, 6.9, 7.43], [6.91, 6.9, 10.55], [4.6, 4.6, 10.65], [4.6, 4.6, 13.94], [6.9, 6.9, 13.94], [6.9, 6.9, 17.2], [4.6, 4.6, 17.2], [4.6, 4.6, 20.45], [6.9, 6.9, 20.45], [6.9, 6.9, 23.76], [4.6, 4.59, 23.63], [4.57, 4.56, 27.0], [6.88, 6.89, 26.99], [0.78, 7.3, 48.27], [9.04, 4.51, 48.57], [9.05, 4.52, 46.54], [1.68, 5.44, 46.48], [8.12, 6.36, 46.48], [0.77, 7.29, 44.34], [9.05, 4.52, 44.4], [9.05, 4.52, 42.34], [1.69, 5.44, 42.34], [8.13, 6.36, 42.34], [0.77, 7.28, 40.26], [9.05, 4.52, 40.26], [9.05, 4.52, 38.18], [1.69, 5.44, 38.18], [8.13, 6.36, 38.18], [0.77, 7.28, 36.1], [9.05, 4.52, 36.1], [9.05, 4.53, 34.08], [1.62, 5.6, 34.08], [7.96, 6.29, 34.01], [0.79, 7.23, 31.96], [9.17, 4.48, 32.03], [9.04, 4.52, 30.08], [1.71, 5.4, 30.12], [8.16, 6.38, 30.28], [2.62, 3.62, 48.27], [1.67, 0.82, 48.57], [1.69, 0.84, 46.54], [3.53, 1.76, 46.48], [0.76, 2.68, 46.48], [2.61, 3.6, 44.34], [1.69, 0.84, 44.4], [1.69, 0.84, 42.34], [3.53, 1.76, 42.34], [0.77, 2.68, 42.34], [2.61, 3.6, 40.26], [1.69, 0.84, 40.26], [1.69, 0.84, 38.18], [3.53, 1.76, 38.18], [0.77, 2.68, 38.18], [2.61, 3.6, 36.1], [1.69, 0.84, 36.1], [1.66, 0.82, 34.04], [3.53, 1.72, 33.9], [0.89, 2.73, 34.09], [2.52, 3.57, 31.94], [1.24, 0.71, 31.97], [1.66, 0.85, 30.02], [3.49, 1.75, 30.3], [0.7, 2.65, 30.14], [6.3, 5.46, 48.27], [5.36, 2.66, 48.57], [5.37, 2.68, 46.54], [7.21, 3.6, 46.48], [4.44, 4.52, 46.48], [6.29, 5.44, 44.34], [5.37, 2.68, 44.4], [5.37, 2.68, 42.34], [7.21, 3.6, 42.34], [4.45, 4.52, 42.34], [6.29, 5.44, 40.26], [5.37, 2.68, 40.26], [5.37, 2.68, 38.18], [7.21, 3.6, 38.18], [4.45, 4.52, 38.18], [6.29, 5.44, 36.1], [5.37, 2.68, 36.1], [5.34, 2.71, 34.03], [7.27, 3.46, 34.0], [4.47, 4.53, 34.35], [6.32, 5.46, 31.98], [5.17, 3.11, 31.97], [5.37, 2.71, 30.03], [7.18, 3.65, 30.27], [4.48, 4.53, 29.36], [8.14, 1.78, 48.27], [7.2, 8.19, 48.57], [7.21, 8.2, 46.54], [9.05, 9.12, 46.48], [6.28, 0.84, 46.48], [8.14, 1.76, 44.34], [7.21, 8.2, 44.4], [7.21, 8.21, 42.34], [9.05, 9.13, 42.34], [6.29, 0.84, 42.34], [8.13, 1.76, 40.26], [7.21, 8.21, 40.26], [7.21, 8.21, 38.18], [9.05, 9.13, 38.18], [6.29, 0.84, 38.18], [8.13, 1.76, 36.1], [7.21, 8.21, 36.1], [7.23, 8.23, 34.03], [9.07, 9.07, 34.35], [6.25, 0.84, 33.91], [8.1, 1.83, 31.96], [7.66, 8.41, 31.97], [7.23, 8.19, 30.03], [9.06, 9.1, 29.36], [6.27, 0.87, 30.28], [4.46, 9.14, 48.27], [3.51, 6.35, 48.57], [3.53, 6.36, 46.54], [5.37, 7.28, 46.48], [2.6, 8.2, 46.48], [4.45, 9.13, 44.34], [3.53, 6.36, 44.4], [3.53, 6.36, 42.34], [5.37, 7.28, 42.34], [2.61, 8.21, 42.34], [4.45, 9.13, 40.26], [3.53, 6.36, 40.26], [3.53, 6.36, 38.18], [5.37, 7.28, 38.18], [2.61, 8.21, 38.18], [4.45, 9.13, 36.1], [3.53, 6.36, 36.1], [3.55, 6.34, 34.03], [5.36, 7.33, 33.86], [2.67, 8.22, 33.86], [4.44, 9.13, 31.95], [3.66, 5.9, 31.96], [3.51, 6.34, 30.02], [5.4, 7.3, 30.32], [2.62, 8.17, 30.33]], "relaxed_positions_A": [[9.2, 0.01, 7.58], [2.3, 2.3, 7.43], [2.3, 2.3, 10.55], [9.2, 9.2, 10.65], [0.0, 0.0, 13.94], [2.3, 2.3, 13.94], [2.3, 2.3, 17.2], [0.0, 0.0, 17.2], [0.0, 0.0, 20.45], [2.3, 2.3, 20.45], [2.29, 2.24, 23.75], [9.19, 9.19, 23.61], [9.11, 9.15, 27.0], [2.28, 2.22, 26.95], [9.2, 4.61, 7.58], [2.3, 6.9, 7.43], [2.3, 6.9, 10.55], [9.2, 4.6, 10.65], [0.0, 4.6, 13.94], [2.3, 6.9, 13.94], [2.3, 6.9, 17.2], [0.0, 4.6, 17.2], [0.0, 4.6, 20.45], [2.3, 6.9, 20.45], [2.33, 6.9, 23.73], [0.0, 4.59, 23.78], [0.16, 4.57, 26.72], [2.33, 6.9, 26.95], [4.6, 0.01, 7.58], [6.9, 2.3, 7.43], [6.91, 2.3, 10.55], [4.6, 9.2, 10.65], [4.6, 0.0, 13.94], [6.9, 2.3, 13.94], [6.9, 2.3, 17.2], [4.6, 0.0, 17.2], [4.6, 0.0, 20.45], [6.9, 2.3, 20.45], [6.87, 2.3, 23.77], [4.6, 9.19, 23.75], [4.66, 9.18, 26.8], [6.85, 2.3, 26.98], [4.6, 4.61, 7.58], [6.9, 6.9, 7.43], [6.91, 6.9, 10.55], [4.6, 4.6, 10.65], [4.6, 4.6, 13.94], [6.9, 6.9, 13.94], [6.9, 6.9, 17.2], [4.6, 4.6, 17.2], [4.6, 4.6, 20.45], [6.9, 6.9, 20.45], [6.89, 6.9, 23.75], [4.59, 4.59, 23.61], [4.57, 4.57, 27.0], [6.88, 6.89, 26.98], [0.78, 7.3, 48.28], [9.04, 4.51, 48.58], [9.05, 4.52, 46.55], [1.68, 5.44, 46.49], [8.12, 6.36, 46.49], [0.77, 7.29, 44.35], [9.05, 4.52, 44.41], [9.05, 4.52, 42.35], [1.69, 5.45, 42.35], [8.13, 6.37, 42.35], [0.77, 7.29, 40.27], [9.05, 4.52, 40.27], [9.05, 4.52, 38.19], [1.69, 5.45, 38.19], [8.13, 6.37, 38.19], [0.77, 7.29, 36.11], [9.05, 4.52, 36.11], [9.05, 4.52, 34.08], [1.62, 5.6, 34.09], [7.97, 6.29, 34.01], [0.79, 7.23, 31.97], [9.17, 4.49, 32.04], [9.04, 4.52, 30.08], [1.71, 5.4, 30.12], [8.16, 6.38, 30.28], [2.62, 3.62, 48.28], [1.67, 0.82, 48.58], [1.69, 0.84, 46.55], [3.52, 1.76, 46.49], [0.75, 2.68, 46.49], [2.61, 3.6, 44.35], [1.69, 0.84, 44.41], [1.69, 0.84, 42.35], [3.53, 1.76, 42.35], [0.77, 2.68, 42.35], [2.61, 3.6, 40.27], [1.69, 0.84, 40.27], [1.69, 0.84, 38.19], [3.53, 1.76, 38.19], [0.77, 2.68, 38.19], [2.61, 3.6, 36.11], [1.69, 0.84, 36.11], [1.66, 0.82, 34.04], [3.53, 1.72, 33.91], [0.89, 2.73, 34.09], [2.52, 3.57, 31.94], [1.24, 0.71, 31.97], [1.66, 0.85, 30.02], [3.49, 1.75, 30.3], [0.7, 2.65, 30.14], [6.3, 5.46, 48.28], [5.35, 2.67, 48.58], [5.37, 2.68, 46.55], [7.21, 3.6, 46.49], [4.44, 4.52, 46.49], [6.29, 5.45, 44.35], [5.37, 2.68, 44.41], [5.37, 2.68, 42.35], [7.21, 3.6, 42.35], [4.45, 4.52, 42.35], [6.29, 5.45, 40.27], [5.37, 2.68, 40.27], [5.37, 2.68, 38.19], [7.21, 3.6, 38.19], [4.45, 4.52, 38.19], [6.29, 5.45, 36.11], [5.37, 2.68, 36.11], [5.34, 2.71, 34.04], [7.27, 3.47, 34.01], [4.47, 4.54, 34.35], [6.31, 5.46, 31.98], [5.16, 3.11, 31.97], [5.37, 2.71, 30.03], [7.18, 3.65, 30.28], [4.48, 4.54, 29.35], [8.14, 1.78, 48.28], [7.19, 8.19, 48.58], [7.21, 8.21, 46.55], [9.05, 9.12, 46.49], [6.28, 0.84, 46.49], [8.13, 1.76, 44.35], [7.21, 8.2, 44.41], [7.21, 8.21, 42.35], [9.05, 9.13, 42.35], [6.29, 0.84, 42.35], [8.13, 1.76, 40.27], [7.21, 8.21, 40.27], [7.21, 8.21, 38.19], [9.05, 9.13, 38.19], [6.29, 0.84, 38.19], [8.13, 1.76, 36.11], [7.21, 8.21, 36.11], [7.23, 8.23, 34.03], [9.08, 9.07, 34.35], [6.25, 0.84, 33.92], [8.1, 1.83, 31.96], [7.66, 8.42, 31.97], [7.23, 8.2, 30.03], [9.07, 9.1, 29.35], [6.27, 0.88, 30.28], [4.46, 9.14, 48.28], [3.51, 6.35, 48.58], [3.53, 6.37, 46.55], [5.36, 7.28, 46.49], [2.6, 8.2, 46.49], [4.45, 9.13, 44.35], [3.53, 6.36, 44.41], [3.53, 6.37, 42.35], [5.37, 7.29, 42.35], [2.61, 8.21, 42.35], [4.45, 9.13, 40.27], [3.53, 6.37, 40.27], [3.53, 6.37, 38.19], [5.37, 7.29, 38.19], [2.61, 8.21, 38.19], [4.45, 9.13, 36.11], [3.53, 6.37, 36.11], [3.55, 6.34, 34.04], [5.36, 7.33, 33.87], [2.67, 8.22, 33.87], [4.44, 9.13, 31.95], [3.65, 5.9, 31.97], [3.51, 6.35, 30.02], [5.4, 7.31, 30.32], [2.62, 8.17, 30.34]], "largest_force_eV_per_A": 0.027}, "notes_on_the_results": {"warnings": ["Spin–orbit coupling may close or invert PbTe's gap, so its edges may be out by a few tenths of an eV.", "The comparison with measurements had no search of the whole zone, and took every spin–orbit shift from r²SCAN, so it doesn't test how the edges of PbTe are found here."]}, "run_times": ["structure search with the learned potential PET-MAD and D3 (181 atoms): 544 s on 16 vCPUs (AMD EPYC).", "r²SCAN+rVV10 potentials and edges of a bulk crystal in our DFT code, 2 runs (2 to 5 atoms): 4 to 8 s each on 16 vCPUs (AMD EPYC, Intel Xeon).", "HSE06 band edges of a bulk crystal in our DFT code, 2 runs (2 to 5 atoms): 7 s each on 16 vCPUs (AMD EPYC).", "r²SCAN+rVV10 relaxation of a slab in our DFT code, 5 runs (56 to 181 atoms): 27 to 955 s each on 16 vCPUs (AMD EPYC, Intel Xeon).", "r²SCAN+rVV10 single point of a slab in our DFT code, 5 runs (56 to 181 atoms): 29 to 280 s each on 16 vCPUs (AMD EPYC, Intel Xeon).", "HSE06 band edges of PbTe, at listed points and over the zone, in our DFT code (2 atoms): 8 s on 16 vCPUs (AMD EPYC).", "HSE06 band edges of PbTe over the zone, without and with spin–orbit coupling, each started from r²SCAN, in our DFT code (2 atoms): 23 s on 16 vCPUs (Intel Xeon).", "HSE06 band edges of SrZrO₃, at listed points and over the zone, in our DFT code (5 atoms): 11 s on 16 vCPUs (AMD EPYC)."]}